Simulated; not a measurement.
{"title": "Ordered monolayers of R–SH (R = butyl) on bare Ta(110)", "method": "Plane-wave PAW DFT in VASP 6.6.1, at 0 K with no vibrations. rev-vdW-DF2 relaxed the structures, and r²SCAN+rVV10, optB88-vdW and BEEF-vdW are single points on those. The three vdW-DFs use VASP's recommended PAW datasets at 500 eV, and r²SCAN+rVV10 harder ones at 600 eV. The single points have real-space projectors, a dipole correction and on a metal a finer mesh of k-points than the relaxations. Smearing is Gaussian, of 0.15 eV on a metal and otherwise 0.03, and energies are extrapolated to none. At each density, rigid molecules with extended chains were packed from random starts, the learned potential PET-MAD-S with D3 relaxed and varied the best of those, and DFT relaxed the lowest few. The free molecule is the lowest of up to four conformers, with its chain extended.", "known_errors": "This kind of calculation missed our marks against measured monolayers, each of which was compared at its measured density, or else at the one with the lowest energy per molecule. For 33 layers the change of work function was off by 0.5 to 0.6 eV (69 to 87%, by the functional), mostly too negative, which is about as poor as guessing one value. Only 8 of those were measured from a clean face, and there rev-vdW-DF2 was off by 0.4 eV (56%). The tilts of 22 were off by 23° (109%), mostly too large. The thicknesses of 13 were off by 18%, and the densities of 18 by 19%, both mostly too small. The energies are unchecked. A second, harder search of 55 random layers found a packing over 0.1 eV lower for 3 of them, by up to 0.3 eV (16%). It moved their changes of work function, which depend strongly on the packing, by about 0.14 eV (12%) on average, and by up to 1.6 eV. Finer k-points moved 16 layers' energies by at most 0.02 eV (0.3% on average). The layer is a perfect crystal with at most three molecules in its cell, on a flat face. So small a cell can space the heads unevenly, which overstates a layer's crowding. A real layer has disordered chains, domains and pinholes, and may rebuild the face, as thiolates do on Cu, Ag and Au by binding adatoms. The search started from the stated form of the head, with acidic protons free to move, so another form may be lower. No barrier to forming the layer, or to its falling apart, was calculated. The energies leave out the entropy that a gas loses on binding, and any solvent, so they don't by themselves say which density forms. ", "face": {"name": "bare Ta(110)", "made": "The slab was cut from the bulk crystal, with 4 atomic layers. The lowest 2 are held at the bulk's places. It keeps the lattice constants of r²SCAN+rVV10, and was relaxed again in each layer's own cell."}, "molecule": {"formula": "C₄H₁₀S", "smiles": "SCCCC", "R": "butyl"}, "equation": "R–SH → RS* + ½ H₂", "notation": "* marks what is on the face, and a negative energy is downhill from the clean face and the gas. A tilt is from the face's normal, and the thickness runs from the clean face's highest atom to each molecule's highest, both other than H, and is averaged over the cell's molecules. The change of work function is that of the vacuum level over the face, against that under the slab.", "layers": [{"molecules_per_nm²": 5.21, "area_per_molecule_Å²": 19.2, "molecules_in_the_cell": 2, "k_points": "6×8", "energy_of_the_equation_per_molecule_eV": {"rev-vdW-DF2": -2.85, "r²SCAN+rVV10": -3.14, "optB88-vdW": -2.89, "BEEF-vdW": -2.43}, "energy_per_area_in_rev-vdW-DF2_eV_per_nm²": -14.9, "change_of_work_function_eV": {"rev-vdW-DF2": -2.59, "r²SCAN+rVV10": -2.78, "optB88-vdW": -2.55, "BEEF-vdW": -2.52}, "work_function_of_the_clean_slab_eV": {"rev-vdW-DF2": 5.01, "r²SCAN+rVV10": 5.02, "optB88-vdW": 4.99, "BEEF-vdW": 5.01}, "tilt_of_each_tail_degrees": [44, 30], "thickness_Å": 6.4, "gauche_bonds_within_the_cell's_tails": 0, "each_molecule's_bonds_to_the_face_Å": ["S–Ta 2.44, S–Ta 2.46, S–Ta 2.51", "S–Ta 2.41, S–Ta 2.47, S–Ta 2.66, S–Ta 2.71"], "packings_relaxed_with_the_potential": 80, "DFT's_other_packings_above_it_eV_per_molecule": [0.07, 0.07]}, {"molecules_per_nm²": 4.35, "area_per_molecule_Å²": 23.0, "molecules_in_the_cell": 1, "k_points": "8×10", "energy_of_the_equation_per_molecule_eV": {"rev-vdW-DF2": -3.03, "r²SCAN+rVV10": -3.32, "optB88-vdW": -3.06, "BEEF-vdW": -2.71}, "energy_per_area_in_rev-vdW-DF2_eV_per_nm²": -13.2, "change_of_work_function_eV": {"rev-vdW-DF2": -2.43, "r²SCAN+rVV10": -2.6, "optB88-vdW": -2.39, "BEEF-vdW": -2.34}, "work_function_of_the_clean_slab_eV": {"rev-vdW-DF2": 5.01, "r²SCAN+rVV10": 5.01, "optB88-vdW": 4.99, "BEEF-vdW": 5.01}, "tilt_of_each_tail_degrees": [42], "thickness_Å": 6.2, "gauche_bonds_within_the_cell's_tails": 0, "each_molecule's_bonds_to_the_face_Å": ["S–Ta 2.42, S–Ta 2.42, S–Ta 2.72, S–Ta 2.80"], "packings_relaxed_with_the_potential": 52, "DFT's_other_packings_above_it_eV_per_molecule": [0.0, 0.08]}, {"molecules_per_nm²": 3.72, "area_per_molecule_Å²": 26.8, "molecules_in_the_cell": 2, "k_points": "4×8", "energy_of_the_equation_per_molecule_eV": {"rev-vdW-DF2": -3.09, "r²SCAN+rVV10": -3.4, "optB88-vdW": -3.1, "BEEF-vdW": -2.77}, "energy_per_area_in_rev-vdW-DF2_eV_per_nm²": -11.5, "change_of_work_function_eV": {"rev-vdW-DF2": -2.16, "r²SCAN+rVV10": -2.32, "optB88-vdW": -2.13, "BEEF-vdW": -2.08}, "work_function_of_the_clean_slab_eV": {"rev-vdW-DF2": 5.0, "r²SCAN+rVV10": 5.01, "optB88-vdW": 4.99, "BEEF-vdW": 5.01}, "tilt_of_each_tail_degrees": [40, 54], "thickness_Å": 5.9, "gauche_bonds_within_the_cell's_tails": 0, "each_molecule's_bonds_to_the_face_Å": ["S–Ta 2.42, S–Ta 2.42, S–Ta 2.66, S–Ta 2.82", "S–Ta 2.42, S–Ta 2.42, S–Ta 2.66, S–Ta 2.83"], "packings_relaxed_with_the_potential": 78, "DFT's_other_packings_above_it_eV_per_molecule": [0.0, 0.12]}], "between_the_densities": {"molecules_per_nm²_with_the_lowest_energy_per_molecule": {"rev-vdW-DF2": 3.72, "r²SCAN+rVV10": 3.72, "optB88-vdW": 3.72, "BEEF-vdW": 3.72}, "one_density_is_within_0.05_eV_of_the_lowest_in_every_method": true, "energy_of_each_added_molecule_eV": {"from 3.72 to 4.35 per nm²": {"rev-vdW-DF2": -2.7, "r²SCAN+rVV10": -2.8, "optB88-vdW": -2.8, "BEEF-vdW": -2.3}, "from 4.35 to 5.21 per nm²": {"rev-vdW-DF2": -2.0, "r²SCAN+rVV10": -2.3, "optB88-vdW": -2.1, "BEEF-vdW": -1.0}}, "note": "An added molecule's energy is a small difference between two layers, which magnifies their errors several times."}, "structure_of_one_layer": {"molecules_per_nm²": 4.35, "cell_Å": [[4.754, 2.689, 0.0], [-3.803, 2.689, 0.0], [0.0, 0.0, 30.0]], "atoms_Å": ["Ta 0.95 1.34 1.00 held", "Ta 1.90 2.69 3.33 held", "Ta -1.90 1.34 5.68", "Ta -0.88 2.79 7.91", "Ta 0.00 4.03 1.00 held", "Ta 0.00 0.00 3.33 held", "Ta 0.92 1.31 5.63", "Ta 1.83 2.59 7.90", "Ta -1.90 1.34 1.00 held", "Ta -0.95 2.69 3.33 held", "Ta 0.02 4.07 5.64", "Ta -0.00 0.00 8.08", "S 2.81 4.06 9.56", "C 2.69 4.06 11.41", "C 2.82 5.46 11.99", "C 2.54 5.48 13.50", "C 2.68 6.88 14.10", "H 3.48 3.38 11.77", "H 1.71 3.61 11.63", "H 3.83 5.85 11.78", "H 2.12 6.14 11.47", "H 1.52 5.10 13.69", "H 3.23 4.78 14.02", "H 3.71 7.27 13.97", "H 2.46 6.88 15.18", "H 2.00 7.59 13.62"]}, "run_times": ["rev-vdW-DF2 relaxation of a molecule in VASP, with the learned potential PET-MAD-S choosing the steps, 2 runs (15 atoms): 190 to 277 s each on 32 vCPUs (AMD EPYC).", "single points of a molecule in VASP, in rev-vdW-DF2, optB88-vdW, BEEF-vdW (15 atoms): 207 s on 32 vCPUs (Intel Xeon).", "single points of a molecule in VASP, in r²SCAN+rVV10 (15 atoms): 176 s on 32 vCPUs (Intel Xeon).", "rev-vdW-DF2 relaxation of a molecule in VASP, with the learned potential PET-MAD-S choosing the steps (2 atoms): 160 s on 8 vCPUs (AMD EPYC).", "single points of a molecule in VASP, in rev-vdW-DF2, optB88-vdW, BEEF-vdW (2 atoms): 206 s on 8 vCPUs (AMD EPYC).", "single points of a molecule in VASP, in r²SCAN+rVV10 (2 atoms): 183 s on 8 vCPUs (AMD EPYC).", "search over packings with the learned potential PET-MAD-S and D3, 2 runs (48 to 56 atoms): 221 to 275 s each on 32 vCPUs (AMD EPYC, Intel Xeon).", "rev-vdW-DF2 relaxation in VASP, with the learned potential PET-MAD-S choosing the steps, 15 runs (12 to 48 atoms): 497 to 2,103 s each on 16 vCPUs (AMD EPYC, Intel Xeon).", "single points in VASP, in rev-vdW-DF2, optB88-vdW, BEEF-vdW, 9 runs (12 to 48 atoms): 1,096 to 2,716 s each on 16 vCPUs (AMD EPYC).", "single points in VASP, in r²SCAN+rVV10, 6 runs (12 to 56 atoms): 1,686 to 3,447 s each on 32 vCPUs (AMD EPYC, Intel Xeon).", "single points in VASP, in rev-vdW-DF2, with spin, 2 runs (26 to 48 atoms): 622 to 805 s each on 16 vCPUs (AMD EPYC).", "search over packings with the learned potential PET-MAD-S and D3 (26 atoms): 149 s on 16 vCPUs (Intel Xeon).", "rev-vdW-DF2 relaxation in VASP, with the learned potential PET-MAD-S choosing the steps, 3 runs (56 atoms): 1,359 to 2,465 s each on 32 vCPUs (AMD EPYC, Intel Xeon).", "single points in VASP, in rev-vdW-DF2, optB88-vdW, BEEF-vdW, 3 runs (56 atoms): 2,394 to 3,242 s each on 32 vCPUs (AMD EPYC).", "single points in VASP, in rev-vdW-DF2, with spin (56 atoms): 563 s on 32 vCPUs (AMD EPYC)."]}